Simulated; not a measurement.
{"film": "amorphous In–Si–Zn oxide (In:Si:Zn = 3:1:2)", "defect": "an oxygen vacancy", "series": "Oxygen vacancies in amorphous In–Si–Zn oxide (In:Si:Zn = 3:1:2), from site to site", "method": "Plane-wave PAW DFT in our DFT code, at the one k-point (¼, ¼, ¼) and at the film's own fixed lattice. r²SCAN found the structures, with the middle of a smooth cutoff at 330 eV in the searches and then at 540 eV. HSE06, DD-PBE0 and HISS are single points at those structures, at 510 eV. DD-PBE0 has 1/ε∞ = 0.282 of exact exchange, by the film's calculated ε∞, and HISS is a double range-separated hybrid. An even number of electrons was relaxed without spin, and then tested for a lower magnetic state in r²SCAN, but in the hybrids only at saddles with a narrow gap. \"HSE06, relaxed\" is no single point, but has each structure converged again in HSE06. At each charge DFT relaxed starting structures about the site, and for a full shell that stayed there a learned potential proposed more. The lowest form at the site was taken, which needn't be the lowest in the cell. Where hops were searched, it then settled, step by step, into any lower minimum that it reaches with its electrons kept, either over less than 0.2 eV or, if that minimum is no hop away, by a way no higher than its lowest hop. Values are for the settled form unless they say otherwise. A vacancy lies at that O site of the perfect film which is left over when all O are matched to those by the least movement, so it can move while trapped electrons stay on some of the same metals. An ionised one often settles at another site, and its main level then includes that move. Annealing, which wasn't done, would let an ionised one find lower sites and the glass close up further about it, and so raise its levels. Where no other start held two electrons, some moved metals or an O by 1 to 3 Å to make room for them, and how fast such a form arises is unknown. A hop moves an O or H by over 1.5 Å to another site, or changes what an H is bonded to. It keeps any trapped electrons at every minimum and saddle on its way, and in r²SCAN has a barrier back of at least 0.15 eV. Its barrier is r²SCAN's highest saddle over the start, with no zero-point energy or correction for images. Where it has several, those within 0.1 eV of that one were tested too, and some lower ones, as where its prefactor is large. Its rate adds the waiting time over any of them that lengthens the wait by a quarter or more in some method. An untested one may still be the slowest. A rate is along that one way, and counts no time in any minimum but the start. A hop's end may fall further. A single hop may be undone, so these aren't the activation energies of diffusion. Climbing-image nudged elastic bands (NEBs) ran towards the likeliest neighbouring minima. A saddle was sought at each hump, and any that converged was relaxed down both sides, until saddles, or NEBs with no hump, joined the two ends, or a few rounds had run. The lowest hops found are given, with each sort of end in turn. Rates are from harmonic transition-state theory with quantum modes and no thermal expansion, times Skodje and Truhlar's tunnelling factor for a parabolic barrier. A prefactor is one saddle's rate divided by exp(−barrier/kT), so it includes the zero-point energy, which the barrier leaves out. Every method's rate has r²SCAN's prefactor, in which any other mode within 15 cm⁻¹ of zero counts as 15. The modes are the whole cell's, at the lower cutoff. Structures and charges are r²SCAN's. A metal counts as bonded to O and to H within 2.65 and 2.45 Å for In, 2.15 and 1.95 Å for Si and 2.5 and 2.25 Å for Zn. A bond to O is broken or made if it passes that by 0.15 Å on both sides. Coordinates are in Å from the O, the vacant site, the H or the middle of two H.", "film's_making": "The film is modelled by 6 cubic and periodic cells of 145 atoms, with no surface and no hydrogen of their own. They're fully oxidised (In at +3, Si at +4, Zn at +2), so no cation dopes them, and they have no carriers. A learned potential cooled each from a melt, at 30 K/ps from 1,900 to 700 K, at no pressure. Its cations began mixed at random, and cells so small can't show whether they would separate. r²SCAN relaxed the cells to zero pressure, though a cube keeps a shear stress, mostly of 1 to 2 GPa, and aged them: it put a vacancy (neutral, and +2) or a proton at each O, or a hydride beside each metal atom, relaxed, undid that and relaxed again, and kept forms that were over 0.04 eV lower with no O–O or metal–metal bond. A wider search can still find lower ones. A sputtered or ALD film isn't made so, and its structure may differ.", "known_errors": "A random sample of defects was repeated, across some tens of amorphous oxides of In or Sn with various other cations. At the same structures, 55 r²SCAN barriers differed in VASP by 0.04 eV (root mean square; 5% of their mean). Against the RPA at the same structures, 227 barriers differed by 14% of their mean in r²SCAN, 8% in HSE06, 7% in DD-PBE0 and 18% in HISS (root mean squares). On average r²SCAN's were 7% lower, and HISS's 7% higher. The following tests are of the same methods in amorphous In–Ga–Zn oxides, and not in this film. At 34 sites r²SCAN's search was repeated with twice the effort and another seed. Of their 50 lowest barriers, 37 stayed within 0.05 eV. The rest moved by a median of 24%, and three several-fold, mostly as the defect began in another form. At the full cutoff and with opposite finite differences, 12 hops' r²SCAN prefactors moved by 0.08 of a decade (root mean square; 20%), but the harmonic approximation itself wasn't tested. Converged again in cells eight times as large, in r²SCAN at the lower cutoff, 61 barriers moved by 0.10 eV (root mean square; 12% of their mean), and most where the defect rearranges the film widely. Nine more had saddles whose filled level lay over r²SCAN's conduction edge or within 0.3 eV of it, and at least four of those ionised. Even with their electrons kept at the defect, the nine fell by 25% on average (17% in HSE06 at those structures), and two by over 75%. ", "lab_check": "Nothing that this method gives for defects in this film has been checked against measurements. Against six measured amorphous oxides with Sn or Mg, HSE06's gaps were on average 31% too narrow, and HISS's and DD-PBE0's 12 and 15% off (root mean squares). What follows is of the same method in oxides of In, Ga and Zn alone. We found no measured barrier or rate that is known to be this defect's, so these values are unchecked. Models of films' anneals and transistors' drift that were built on like calculations have missed their tests against measurements.", "cell": {"atoms": "In30 Si10 Zn20 O85", "side_Å": 12.23, "film's_density_g/cm³": 5.81}, "site": "cell 5, site 90 (Si2), an O that was chosen at random, apart from its cell's others", "charges": [{"charge": "+2", "start": {"vacant_O_site_in_the_perfect_film,_which_isn't_the_chosen_one": {"its_metals_(and_how_many_O_each_has)": "Zn at 1.94 Å (5 O), In at 2.07 Å (5 O), In at 2.09 Å (6 O)", "Bader_charge_e": -1.28, "electron's_potential_energy_over_the_mean_at_O_eV": 1.04}}, "search": "20 relaxations at neighbouring places, 38 NEBs and 39 saddles", "hops": [{"hop": "the vacancy moves", "saddles_on_the_way": 5, "at_the_highest": "a rearrangement on the way", "film's_change": {"furthest_move": "O by 2.83 Å", "move_over_0.5_Å": "7 O, 1 In, 1 Si and 1 Zn", "bonds_broken": "3 In–O, 1 Si–O and 3 Zn–O", "bonds_made": "4 In–O, 1 Si–O and 1 Zn–O"}, "saddle": {"its_unstable_mode_moves_most": "O", "moving_O's_metals": "Si at 1.63 Å (4 O), In at 2.20 Å (6 O)", "atoms_within_3.5_Å_of_the_moving_O_xyz": "O 0.00 0.00 0.00; Si 0.16 1.62 -0.11; Si -0.30 -1.54 -1.54; In 0.99 -1.55 1.21; O -1.31 -0.36 -2.12; O 1.01 -2.20 -0.74; O 1.62 2.05 0.51; O -1.11 2.29 0.81; O -0.04 2.35 -1.57; O -1.38 -2.67 -1.02; O 1.90 -0.08 2.63; O -0.24 -1.33 2.99; Si -1.65 1.75 2.31; O -0.28 1.36 3.10", "imaginary_wavenumber_cm⁻¹": 136}, "end": {"metals_about_the_emptied_site": "In2Zn"}, "end_over_the_start_eV": {"r²SCAN": 0.24, "HSE06": 0.24, "DD-PBE0": 0.23, "HISS": 0.24}, "barrier_eV": {"r²SCAN": 0.82, "HSE06": 0.81, "DD-PBE0": 0.83, "HISS": 0.96, "HSE06, relaxed": 0.79}, "barrier's_range_across_methods": {"eV": 0.17, "percent_of_their_mean": 20}, "zero-point_change_eV": -0.04, "rates": {"100 °C": {"prefactor_THz": 140.0, "log10_of_the_rate_per_second": {"r²SCAN": 3.1, "HSE06": 3.3, "DD-PBE0": 3.0, "HISS": 1.2, "HSE06, relaxed": 3.5}, "range_in_decades": 2.3}, "250 °C": {"prefactor_THz": 120.0, "log10_of_the_rate_per_second": {"r²SCAN": 6.2, "HSE06": 6.3, "DD-PBE0": 6.1, "HISS": 4.8, "HSE06, relaxed": 6.5}, "range_in_decades": 1.6}, "400 °C": {"prefactor_THz": 110.0, "log10_of_the_rate_per_second": {"r²SCAN": 7.9, "HSE06": 8.0, "DD-PBE0": 7.8, "HISS": 6.9, "HSE06, relaxed": 8.1}, "range_in_decades": 1.3}}, "notes": ["At the end, relaxing in HSE06 led to another structure, with a move of 0.6 Å, so that has no value."]}, {"hop": "the vacancy moves", "saddles_on_the_way": 6, "at_the_highest": "a rearrangement on the way", "film's_change": {"furthest_move": "O by 1.65 Å", "move_over_0.5_Å": "18 O, 1 Si, 3 In and 3 Zn", "bonds_broken": "7 In–O, 1 Si–O and 5 Zn–O", "bonds_made": "5 In–O, 1 Si–O and 5 Zn–O"}, "saddle": {"its_unstable_mode_moves_most": "O", "moving_O's_metals": "Zn at 1.95 Å (4 O), Zn at 1.97 Å (5 O), In at 2.01 Å (5 O)", "atoms_within_3.5_Å_of_the_moving_O_xyz": "O 0.00 0.00 0.00; Zn -1.02 -1.66 -0.05; Zn -0.80 1.79 0.25; In 1.92 0.21 -0.57; O 2.09 0.35 1.71; O -1.49 -1.23 1.96; In 0.62 -1.46 2.31; O 0.24 2.65 -1.24; O 0.25 -2.85 0.80; O 0.81 2.64 1.34; O -2.38 -1.43 -1.36; O -2.69 1.60 -0.40; Si 1.39 1.64 2.45; O 1.94 -0.55 -2.67; Zn -0.84 -1.40 -2.98; O 0.20 0.92 3.32", "imaginary_wavenumber_cm⁻¹": 34}, "end": {"metals_about_the_emptied_site": "Si2"}, "end_over_the_start_eV": {"r²SCAN": 0.64, "HSE06": 0.69, "DD-PBE0": 0.72, "HISS": 0.87, "HSE06, relaxed": 0.67}, "barrier_eV": {"r²SCAN": 0.83, "HSE06": 0.84, "DD-PBE0": 0.85, "HISS": 0.92, "HSE06, relaxed": 0.82}, "barrier's_range_across_methods": {"eV": 0.11, "percent_of_their_mean": 12}, "zero-point_change_eV": -0.02, "rates": {"100 °C": {"prefactor_THz": 27.0, "log10_of_the_rate_per_second": {"r²SCAN": 2.2, "HSE06": 2.1, "DD-PBE0": 2.0, "HISS": 1.0, "HSE06, relaxed": 2.4}, "range_in_decades": 1.4}, "250 °C": {"prefactor_THz": 28.0, "log10_of_the_rate_per_second": {"r²SCAN": 5.5, "HSE06": 5.4, "DD-PBE0": 5.3, "HISS": 4.6, "HSE06, relaxed": 5.6}, "range_in_decades": 1.0}, "400 °C": {"prefactor_THz": 28.0, "log10_of_the_rate_per_second": {"r²SCAN": 7.2, "HSE06": 7.2, "DD-PBE0": 7.1, "HISS": 6.5, "HSE06, relaxed": 7.3}, "range_in_decades": 0.8}}}, {"hop": "the vacancy moves", "saddles_on_the_way": 2, "film's_change": {"furthest_move": "O by 2.20 Å", "move_over_0.5_Å": "11 O, 4 In and 3 Zn", "bonds_broken": "9 In–O and 3 Zn–O", "bonds_made": "8 In–O and 5 Zn–O"}, "saddle": {"its_unstable_mode_moves_most": "O", "moving_O's_metals": "Zn at 1.89 Å (4 O), In at 2.04 Å (6 O), In at 2.45 Å (6 O)", "atoms_within_3.5_Å_of_the_moving_O_xyz": "O 0.00 0.00 0.00; Zn -1.32 0.03 1.35; In 0.36 -0.75 -1.86; In 0.29 2.27 -0.87; O 0.64 2.07 1.43; O 1.64 1.02 -1.80; Si 1.46 0.87 2.15; O 0.53 -0.38 2.70; O -2.69 -0.76 0.26; O -1.81 -0.19 -2.40; O 2.73 0.26 1.34; Zn 3.01 0.75 -0.55; O -1.77 2.62 -0.24; In -2.89 1.09 -1.23; In 0.92 -2.42 2.10; Zn -2.41 -1.96 -1.33; O -0.61 -2.65 -2.09; O 2.23 -2.28 -1.30", "imaginary_wavenumber_cm⁻¹": 112}, "end": {"metals_about_the_emptied_site": "In2Zn2"}, "end_over_the_start_eV": {"r²SCAN": -0.35, "HSE06": -0.28, "DD-PBE0": -0.26, "HISS": -0.15, "HSE06, relaxed": -0.29}, "barrier_eV": {"r²SCAN": 1.06, "HSE06": 1.2, "DD-PBE0": 1.25, "HISS": 1.46, "HSE06, relaxed": 1.19}, "barrier's_range_across_methods": {"eV": 0.4, "percent_of_their_mean": 33}, "zero-point_change_eV": -0.08, "rates": {"100 °C": {"prefactor_THz": 190.0, "log10_of_the_rate_per_second": {"r²SCAN": 0.0, "HSE06": -2.0, "DD-PBE0": -2.6, "HISS": -5.5, "HSE06, relaxed": -1.8}, "range_in_decades": 5.5}, "250 °C": {"prefactor_THz": 140.0, "log10_of_the_rate_per_second": {"r²SCAN": 4.0, "HSE06": 2.6, "DD-PBE0": 2.1, "HISS": 0.1, "HSE06, relaxed": 2.7}, "range_in_decades": 3.9}, "400 °C": {"prefactor_THz": 130.0, "log10_of_the_rate_per_second": {"r²SCAN": 6.2, "HSE06": 5.1, "DD-PBE0": 4.7, "HISS": 3.2, "HSE06, relaxed": 5.2}, "range_in_decades": 3.0}}}]}, {"charge": "0", "start": {"vacant_O_site_in_the_perfect_film": {"its_metals_(and_how_many_O_each_has)": "Si at 1.64 Å (4 O), Si at 1.65 Å (4 O)", "Bader_charge_e": -1.7, "electron's_potential_energy_over_the_mean_at_O_eV": -0.86}, "trapped_electrons": {"in_a_bond_or_lone_pair_whose_level_is_mixed_with_r²SCAN's_highest_valence_state,_or_lies_under_it": "Si with 3 O (and gains 1.06 e), Si with 3 O (and gains 0.60 e)", "closest_of_those_metals": "Si–Si at 2.41 Å, against 3.06 in the perfect film"}}, "search": "12 relaxations at neighbouring places, 21 NEBs and 27 saddles", "ionising": "It can give electrons to the conduction band. In r²SCAN the lowest such way found has its top 0.48 eV over the start. That is only an upper bound, and has no rate, since the band lies well over its true edge at this k-point. That way is lower than any hop that was found at this charge, so in r²SCAN it would probably ionise first.", "hops": [{"hop": "the vacancy moves", "saddles_on_the_way": 2, "film's_change": {"furthest_move": "O by 1.63 Å", "move_over_0.5_Å": "10 O, 2 Zn, 1 Si and 1 In", "bonds_broken": "5 In–O and 3 Zn–O", "bonds_made": "3 In–O, 1 Si–O and 2 Zn–O"}, "saddle": {"its_unstable_mode_moves_most": "O", "moving_O's_metals": "Si at 1.66 Å (3 O), Si at 2.08 Å (4 O), Zn at 2.14 Å (4 O), In at 2.30 Å (6 O)", "atoms_within_3.5_Å_of_the_moving_O_xyz": "O 0.00 0.00 0.00; Si -1.49 -0.20 0.70; Si 0.08 1.39 1.55; Zn 0.38 -0.56 -2.03; In 2.17 -0.64 0.38; O 1.69 1.49 0.93; O -1.70 -1.74 1.16; O -2.66 0.21 -0.39; O 1.78 -1.68 -1.34; O 1.40 1.05 -2.32; O 0.61 0.82 3.00; O -0.48 2.89 1.36; O 1.68 -1.91 2.01; Zn 0.64 2.78 -1.95", "imaginary_wavenumber_cm⁻¹": 238}, "end": {"trapped_electrons": {"of_the_highest_filled_level": "Si with 3 O has 23% (and gains 0.99 e), In with 5 O has 13% (and gains 0.35 e)", "closest_of_those_metals": "Si–In at 2.60 Å, against 3.90 in the perfect film"}, "metals_about_the_emptied_site": "InSiZn"}, "end_over_the_start_eV": {"r²SCAN": -0.86, "HSE06": -0.88, "DD-PBE0": -0.87, "HISS": -0.83, "HSE06, relaxed": -0.87}, "barrier_eV": {"r²SCAN": 0.72, "HSE06": 0.79, "DD-PBE0": 0.83, "HISS": 1.01, "HSE06, relaxed": 0.81}, "barrier's_range_across_methods": {"eV": 0.29, "percent_of_their_mean": 35}, "zero-point_change_eV": -0.04, "rates": {"100 °C": {"prefactor_THz": 3.6, "log10_of_the_rate_per_second": {"r²SCAN": 2.9, "HSE06": 1.9, "DD-PBE0": 1.3, "HISS": -1.1, "HSE06, relaxed": 1.7}, "range_in_decades": 4.0}, "250 °C": {"prefactor_THz": 2.9, "log10_of_the_rate_per_second": {"r²SCAN": 5.5, "HSE06": 4.9, "DD-PBE0": 4.5, "HISS": 2.7, "HSE06, relaxed": 4.7}, "range_in_decades": 2.8}, "400 °C": {"prefactor_THz": 2.6, "log10_of_the_rate_per_second": {"r²SCAN": 7.0, "HSE06": 6.5, "DD-PBE0": 6.2, "HISS": 4.8, "HSE06, relaxed": 6.4}, "range_in_decades": 2.2}}}], "notes": ["The search went on past any minimum in which its electrons stayed on the same two metals, or in the same lone pair of a Sn, Sb or Ge, and counted that as its own site."]}], "note_on_the_runs": "A run of rough relaxations has up to four, with the time of all and the steps of the longest.", "run_times": ["rough r²SCAN relaxations of a search, in our DFT code, 9 runs (144 atoms): 388 to 1,654 s each on 4 vCPUs (AMD EPYC, Intel Xeon).", "rough r²SCAN bands, with their saddles and descents, in our DFT code, 59 runs (144 atoms): 230 to 6,625 s each on 4 vCPUs (AMD EPYC, AMD EPYC 9755, Intel Xeon).", "r²SCAN saddle search and single point, in our DFT code, 5 runs (144 atoms): 204 to 501 s each on 8 vCPUs (AMD EPYC, Intel Xeon).", "single points in HSE06, DD-PBE0, HISS, with the search for lower states, in our DFT code, 8 runs (144 atoms): 33 to 69 s each on one H100.", "HSE06 saddle search and single point, in our DFT code, 4 runs (144 atoms): 24 to 31 s each on one H100.", "r²SCAN relaxation and single point, in our DFT code, 4 runs (144 atoms): 166 to 299 s each on 8 vCPUs (AMD EPYC, Intel Xeon).", "HSE06 relaxation and single point, in our DFT code, 4 runs (144 atoms): 23 to 48 s each on one H100.", "the whole cell's rough r²SCAN force constants, by finite differences, in our DFT code, 7 runs (144 atoms): 113 to 148 s each on one H100.", "single points in r²SCAN, HSE06, DD-PBE0, HISS, with the search for lower states, in our DFT code, 2 runs (144 atoms): 36 to 45 s each on one H100."]}